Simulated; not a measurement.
{"series": "Mn clusters on bare NiAl(110)", "what_changes": "the number of atoms", "about": "These values are gathered from the members' own records, and the series may have further members that aren't given here. A pair of members is compared in the methods that have both. The methods disagree on it if two put it in opposite orders, each by more than any stated margin, and it's otherwise too close to tell if one is within that margin. Signs are counted likewise. A percentage is null where the mean size is within the margin. Agreement between methods doesn't show that they're right.", "quantities": [{"quantity": "binding of the last atom, against a lone adatom, in eV", "methods_and_checks": ["Slab DFT in our DFT code, on the lowest flat and heaped clusters that a search with learned potentials and DFT found. Each semilocal method relaxed those, and any hybrid's or VASP's values are single points. A positive binding is a gain. One that breaks or much stretches a bond of the slab counts as reacted, and is used only where no other was found, or where most clusters react. A cluster is heaped if an atom sits on top of others, or stands over 1.2 Å above one and clearly further from the slab, so an upright one counts. Any other is called flat, and can be tilted, puckered or even three-dimensional. Either may be a saddle. This method missed our own marks against measurements. In r²SCAN+rVV10, dimers' binding on metals had a median error of 47% (0.09 eV; always guessing the measured median gives 34%), too strong in 6 of 14, with the right sign in 10 of 11 changes over 0.1 eV. Lone atoms' binding, nearly all on metals, had a median error of 26% (0.53 eV; always guessing the measured median gives 15%), too strong in 21 of 26, with the right sign in 48 of 62 changes over 0.1 eV. Whether the flat cluster of six is the lower gave the observed wetting in 50 of 59 pairs, and wrongly said 'wets' in 9 and 'does not wet' in 0, while guessing that metals alone are wetted gets 50. No nitride, silica or passivated face was among these. The search can miss a form's lowest cluster, and the slab, its mesh or a sheet's cell can be too small. A search of twice the effort from another seed, on 25 random pairs whose surface mostly stays intact, ended over 0.1 eV lower for 8 of 129 structures and as much higher for 1 (by at most 1.2 eV, or 11% of that one's binding against free atoms). It found 6 forms that the first hadn't, and missed 3. With a denser mesh (and a metal one layer thicker) or a wider sheet, the binding per atom of 12 clusters of four against free atoms moved by at most 0.09 eV (2%). Heaped less flat moved by at most 0.11 eV (10% of its mean size), but for one case whose new search missed the lowest heap, by 2.0 eV."], "members": [{"member": "2 atoms", "r²SCAN+rVV10": 0.03, "RPBE": 0.03}, {"member": "3 atoms", "r²SCAN+rVV10": 0.13, "RPBE": 0.27}, {"member": "4 atoms", "r²SCAN+rVV10": 0.14, "RPBE": 0.28}, {"member": "5 atoms", "r²SCAN+rVV10": 0.43, "RPBE": 0.55}, {"member": "6 atoms", "note": "Its own record lists doubts.", "r²SCAN+rVV10": 0.24, "RPBE": 0.29}], "agreement": {"margin": 0.05, "RPBE against r²SCAN+rVV10": {"on_each_member's_sign": {"agree": 4, "disagree": 0, "too_close_to_tell": 1}, "on_each_pair's_order": {"agree": 7, "disagree": 0, "too_close_to_tell": 3}, "mean_difference": 0.09, "mean_absolute_difference_as_percent_of_the_mean_size": 46.4, "mean_absolute_difference_in_changes_between_members_as_percent_of_their_mean_size": 40.7}}}, {"quantity": "heaped less flat, for the whole cluster (positive if flat is lower), in eV", "methods_and_checks": ["Slab DFT in our DFT code, on the lowest flat and heaped clusters that a search with learned potentials and DFT found. Each semilocal method relaxed those, and any hybrid's or VASP's values are single points. A positive binding is a gain. One that breaks or much stretches a bond of the slab counts as reacted, and is used only where no other was found, or where most clusters react. A cluster is heaped if an atom sits on top of others, or stands over 1.2 Å above one and clearly further from the slab, so an upright one counts. Any other is called flat, and can be tilted, puckered or even three-dimensional. Either may be a saddle. This method missed our own marks against measurements. In r²SCAN+rVV10, dimers' binding on metals had a median error of 47% (0.09 eV; always guessing the measured median gives 34%), too strong in 6 of 14, with the right sign in 10 of 11 changes over 0.1 eV. Lone atoms' binding, nearly all on metals, had a median error of 26% (0.53 eV; always guessing the measured median gives 15%), too strong in 21 of 26, with the right sign in 48 of 62 changes over 0.1 eV. Whether the flat cluster of six is the lower gave the observed wetting in 50 of 59 pairs, and wrongly said 'wets' in 9 and 'does not wet' in 0, while guessing that metals alone are wetted gets 50. No nitride, silica or passivated face was among these. The search can miss a form's lowest cluster, and the slab, its mesh or a sheet's cell can be too small. A search of twice the effort from another seed, on 25 random pairs whose surface mostly stays intact, ended over 0.1 eV lower for 8 of 129 structures and as much higher for 1 (by at most 1.2 eV, or 11% of that one's binding against free atoms). It found 6 forms that the first hadn't, and missed 3. With a denser mesh (and a metal one layer thicker) or a wider sheet, the binding per atom of 12 clusters of four against free atoms moved by at most 0.09 eV (2%). Heaped less flat moved by at most 0.11 eV (10% of its mean size), but for one case whose new search missed the lowest heap, by 2.0 eV."], "members": [{"member": "3 atoms", "r²SCAN+rVV10": 1.28, "RPBE": 0.96}, {"member": "4 atoms", "r²SCAN+rVV10": 1.03, "RPBE": 0.7}, {"member": "5 atoms", "r²SCAN+rVV10": 1.02, "RPBE": 0.69}, {"member": "6 atoms", "note": "Its own record lists doubts.", "r²SCAN+rVV10": 0.67, "RPBE": 0.1}], "agreement": {"margin": 0.05, "RPBE against r²SCAN+rVV10": {"on_each_member's_sign": {"agree": 4, "disagree": 0}, "on_each_pair's_order": {"agree": 5, "disagree": 0, "too_close_to_tell": 1}, "mean_difference": -0.388, "mean_absolute_difference_as_percent_of_the_mean_size": 38.8, "mean_absolute_difference_in_changes_between_members_as_percent_of_their_mean_size": 40.8}}}]}